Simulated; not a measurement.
{"material": "Fm-3m LuS(100) on P4/nmm TmOI(001)", "family": "metals on semiconductors and insulators", "design": {"substrate": "TmOI", "film": "LuS", "fit": 1}, "method": "One abrupt interface between two stoichiometric slabs in vacuum, at 0 K, with the film strained to the substrate. Indices are on the axes of each space group's standard setting. Each crystal was relaxed beforehand in r²SCAN+rVV10 in VASP. The learned potential PET-MAD ranked its faces and endings, and with D3 chose the arrangement, and but for magnetic metals and some other magnets set the film's thinning and inner displacements and each slab's far face, which DFT holds as they are. r²SCAN+rVV10 in our DFT code (PAW, 480 eV, dipole correction) relaxed up to 6 Å on each side of the interface, and the same atoms of each slab alone, for up to three pairs of endings. The values are those of the pair with the highest work of separation less the cost of its two cuts, which is the potential's less what the bare slabs gain in DFT. Band edges are those of the unstrained bulk crystals in HSE06, plus any spin–orbit shift from r²SCAN in VASP, lined up by the atoms' potentials in each slab's middle, and followed to the interface along any field there.", "check_against_measurements": {"summary": "The barriers were compared with published measurements on 249 pairs, whatever face was measured and with a pair's two barriers related by its measured gap, and were 0.45 eV off for electrons and 0.53 for holes (root mean square), with the largest misses on wide gaps. Their differences between two substrates under one metal beat predicting none, though for electrons only narrowly without the gaps of over 5 eV, but those between two metals on one substrate didn't: they were 0.44 eV off against 0.38, though 70% of those measured at 0.2 eV or more had the right sign. The works were compared with those of 62 pairs, mostly from liquid drops on ceramics or glass and then raised by 28% (the median by which the solid metals' calculated surface energies exceed their liquids' measured surface tensions), and were 0.76 J/m² too high on average, most of all on nitrides, SiC and diamond, and their differences were worse than predicting none (1.04 against 0.54 J/m²). The dipole is unchecked. Where two metals' barriers were calculated to differ by 0.65 eV or more, the measured difference was typically a third of that, so a ranking of metals is the calculation's, and may not hold in real contacts. The 25 electron barriers that were calculated at 0.6 eV or less, with 1.5 eV or more for holes, were 0.5 eV too low on average. About a fifth of the library was added after this comparison: most of its magnets, ordered alloys and semimetals, every crystal of over 24 atoms, and those with Pr, Nd or a noble gas. Eleven electron barriers with those metals, seven of them Cr's, were then 0.77 eV off, or 0.43 without Cr on BN, which was 2.2 eV too low. Three more were stopped unfinished.", "properties": {"electron barrier": {"bar": "missed, with an error in a change of substrate of 0.63 eV, against a bar of 0.40 and 1.31 for predicting no change", "least_change_taken_as_resolved": "0.65 eV"}, "hole barrier": {"bar": "missed, with an error in a change of substrate of 0.80 eV, against a bar of 0.40 and 1.71 for predicting no change", "least_change_taken_as_resolved": "0.8 eV"}}, "failed": {"a barrier's change between two metals on one substrate": "an error of 0.44 eV, against a bar of 0.40 and 0.38 for predicting no change", "work of separation": "an error in a change of 1.04 J/m², against a bar of 0.45 and 0.54 for predicting no change"}}, "known_limit": "Against measurements of liquid metals on crystals with a gap, this method's works of separation did worse than predicting no change. They are those of ideal, clean faces, and can be many times the measured ones, above all on diamond, SiC and nitrides. Where our DFT code holds a lanthanide's 4f shell in the core, it uses pslibrary's PAW files with an added f projector. That projector was set by agreement with VASP, so a repeat in VASP isn't wholly independent.", "warnings": ["The 4f electrons of Tm and Lu are held in the core, as for a trivalent atom, by pslibrary's PAW files with an added f projector that was set by agreement with VASP.", "Nothing tests how far the two crystals would react in time, or whether this interface could be grown. Other faces, endings or oxygen contents can give very different values."], "caution": "Some of these results are doubtful; see the notes after them.", "substrate": {"formula": "TmOI", "space_group": "P4/nmm", "lattice_lengths_A": [3.853, 3.853, 9.14], "face": "(001)", "cells_in_the_ending": 1, "outer_planes_before_relaxing": "I, Tm at 1.9 Å, O₂ at 3.0 Å", "on_the_relaxed_bare_face": "each element's outermost atom lies at a depth of 0.0 Å for I, 1.9 Å for Tm and 3.0 Å for O", "hse06_gap_eV": 4.01, "r2scan_rvv10_gap_without_spin_orbit_coupling_eV": 3.72, "spin_orbit_coupling_included": true, "bare_ionisation_energy_eV": 6.48, "bare_electron_affinity_eV": 2.47}, "film": {"formula": "LuS", "space_group": "Fm-3m", "lattice_lengths_A": [5.339, 5.339, 5.339], "face": "(100)", "cells_in_the_ending": 1, "outer_planes_before_relaxing": "LuS, LuS at 2.7 Å", "on_the_relaxed_bare_face": "each element's outermost atom lies at a depth of 0.0 Å for S and 0.3 Å for Lu", "note": "The lattice lengths are the unstrained crystal's, and the bare levels the strained film's.", "bare_work_function_eV": 2.37}, "fit": "1 cell of LuS(100) on 1 of TmOI(001), with [01-1] along [100], in 14.8 Å² and 22 atoms; the film is strained by +2.0% and +2.0% in the plane and −0.2% along its normal", "values": {"electron_barrier_eV": 0.11, "hole_barrier_eV": 3.91, "work_of_separation_J_per_m2": 0.59, "shortest_distance_across_A": 3.22, "interface_dipole_eV": -0.2}, "standard_errors": {"electron_barrier_eV": 0.2, "hole_barrier_eV": 0.2, "interface_dipole_eV": 0.2}, "definitions": {"electron_barrier_eV": "The substrate's conduction edge less the Fermi level.", "hole_barrier_eV": "The Fermi level less the substrate's valence edge.", "work_of_separation_J_per_m2": "The energy to part the interface into two relaxed slabs, with the film still strained.", "shortest_distance_across_A": "The shortest distance between an atom of the substrate and one of the film.", "interface_dipole_eV": "How far joining raises the film's levels against the substrate's, from where a common vacuum level puts them.", "standard_errors": "Rough allowances for tied endings, a field in a slab, charge in r²SCAN's bands or a semimetal's gap on the k-mesh. They aren't statistical, and leave out the method's own error."}, "search": ["the learned potential PET-MAD, with D3's dispersion, relaxed 32 placings, and has a work of separation of 0.86 J/m² for this one", "TmOI ends, before relaxing and in one cell of its face, in I, Tm at 1.9 Å, O₂ at 3.0 Å", "LuS ends, before relaxing and in one cell of its face, in LuS, LuS at 2.7 Å", "the potential has no spin, and was given Y in place of Tm"], "other_endings": [], "bonding": "shortest distance across 3.22 Å (Lu–I, the film's atom first); contacts within 1.17 times their covalent radii and 0.7 Å of both atoms' shortest: Lu–I 6.7 per nm² at 3.22 Å", "structure": {"cell_A": [[3.853, 0.0, 0.0], [0.0, 3.853, 0.0], [0.0, 0.0, 43.2]], "symbols": "I Tm O O Tm I I Tm O O Tm I Lu S Lu S Lu S Lu S Lu S", "substrate_atoms": 12, "positions_from_the_learned_potential_A": [[1.93, 3.85, 7.0], [0.0, 1.92, 8.92], [0.0, 3.85, 10.03], [1.93, 1.92, 10.03], [1.93, 0.0, 11.14], [0.0, 1.93, 13.04], [1.93, 0.0, 16.27], [3.85, 1.93, 18.14], [0.0, 0.0, 19.29], [1.93, 1.93, 19.29], [1.93, 0.0, 20.35], [0.0, 1.92, 22.31], [0.01, 1.94, 35.91], [1.93, 0.01, 36.2], [1.93, 0.02, 33.41], [0.0, 1.94, 33.36], [0.0, 1.94, 30.73], [1.93, 0.02, 30.73], [1.93, 0.01, 28.04], [0.0, 1.94, 28.08], [0.0, 1.93, 25.49], [1.93, 0.0, 25.3]], "relaxed_positions_A": [[1.93, 3.85, 7.0], [0.0, 1.92, 8.92], [0.0, 3.85, 10.03], [1.93, 1.92, 10.03], [1.93, 0.0, 11.14], [0.0, 1.93, 13.04], [1.93, 0.0, 16.27], [3.85, 1.93, 18.16], [0.0, 0.0, 19.24], [1.93, 1.93, 19.24], [1.93, 0.0, 20.28], [0.0, 1.93, 22.19], [0.0, 1.93, 35.76], [1.93, 0.01, 36.05], [1.93, 0.01, 33.26], [0.0, 1.94, 33.2], [0.0, 1.94, 30.57], [1.93, 0.01, 30.57], [1.93, 0.01, 27.89], [0.0, 1.94, 27.96], [0.0, 1.94, 25.41], [1.93, 0.01, 25.17]], "largest_force_eV_per_A": 0.027}, "notes_on_the_results": {"warnings": ["In the slab of TmOI, the elements' potentials have shifted from the bulk's by amounts that differ by 0.31 eV, and their mean places its edges.", "The Fermi level has reached r²SCAN's own conduction band, whose carriers hold it back, so the barriers are less sure. The edges are read just behind the relaxed atoms."]}, "run_times": ["structure search with the learned potential PET-MAD and D3 (22 atoms): 73 s on 16 vCPUs (AMD EPYC).", "r²SCAN+rVV10 potentials and edges of a bulk crystal in our DFT code (6 atoms): 6 s on 16 vCPUs (AMD EPYC).", "HSE06 band edges of a bulk crystal in our DFT code (6 atoms): 29 s on 16 vCPUs (AMD EPYC).", "r²SCAN+rVV10 relaxation of a slab in our DFT code, 2 runs (10 to 22 atoms): 27 to 109 s each on 16 vCPUs (AMD EPYC, Intel Xeon).", "r²SCAN+rVV10 single point of a slab in our DFT code, 2 runs (10 to 22 atoms): 8 to 92 s each on 16 vCPUs (AMD EPYC).", "r²SCAN+rVV10 relaxation of a slab in our DFT code (12 atoms): 28 s on 16 vCPUs (AMD EPYC).", "r²SCAN+rVV10 single point of a slab in our DFT code (12 atoms): 15 s on 16 vCPUs (Intel Xeon)."]}